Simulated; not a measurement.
{"material": "I-42m Cu₂CdSiTe₄(001) on P-3m1 HfS₂(0001)", "family": "junctions of semiconductors and insulators", "design": {"substrate": "HfS2", "film": "Cu2CdSiTe4", "fit": 1}, "method": "One abrupt interface between two stoichiometric slabs in vacuum, at 0 K, with the film strained to the substrate. Indices are on the axes of each space group's standard setting. Each crystal was relaxed beforehand in r²SCAN+rVV10 in VASP. The learned potential PET-MAD ranked its faces and endings, and with D3 chose the arrangement, and but for magnetic metals and some other magnets set the film's thinning and inner displacements and each slab's far face, which DFT holds as they are. r²SCAN+rVV10 in our DFT code (PAW, 480 eV, dipole correction) relaxed up to 6 Å on each side of the interface, and the same atoms of each slab alone, for up to three pairs of endings. The values are those of the pair with the highest work of separation less the cost of its two cuts, which is the potential's less what the bare slabs gain in DFT. Band edges are those of the unstrained bulk crystals in HSE06, plus any spin–orbit shift from r²SCAN in VASP, lined up by the atoms' potentials in each slab's middle, and followed to the interface along any field there.", "check_against_measurements": {"summary": "The valence offsets were compared with published measurements on 103 pairs, whatever face was measured, and the conduction offsets on 40, many of them derived from measured gaps. They were 0.91 and 0.93 eV off (root mean square). Half of the valence offsets were within 0.38 eV, but 19 missed by over 1 eV, and the worst by 3.9 eV. Sorted afterwards, those with a face that is said to be made neutral by a partly filled plane, or with a warning of a field, did no better than predicting no change, and those with a gap of over 6 eV were about 1.2 eV off. The work and the dipole are unchecked. About a fifth of the library was added after this comparison: most of its magnets, ordered alloys and semimetals, every crystal of over 24 atoms, and those with Pr, Nd or a noble gas.", "properties": {"valence offset": {"bar": "missed, with a mean error in a change of 0.92 eV, against a bar of 0.35 and 1.76 for predicting no change", "least_change_taken_as_resolved": "0.95 eV"}, "conduction offset": {"bar": "missed, with a mean error in a change of 0.70 eV, against a bar of 0.35 and 1.42 for predicting no change", "least_change_taken_as_resolved": "0.95 eV"}}}, "warnings": ["Nothing tests how far the two crystals would react in time, or whether this interface could be grown. Other faces, endings or oxygen contents can give very different values."], "caution": "Some of these results are doubtful; see the notes after them.", "substrate": {"formula": "HfS2", "space_group": "P-3m1", "lattice_lengths_A": [3.63, 3.63, 5.885], "face": "(0001)", "cells_in_the_ending": 1, "outer_planes_before_relaxing": "S, Hf at 1.4 Å, S at 2.9 Å", "on_the_relaxed_bare_face": "each element's outermost atom lies at a depth of 0.0 Å for S and 1.4 Å for Hf", "hse06_gap_eV": 1.85, "r2scan_rvv10_gap_without_spin_orbit_coupling_eV": 1.33, "spin_orbit_coupling_included": true, "bare_ionisation_energy_eV": 6.81, "bare_electron_affinity_eV": 4.96}, "film": {"formula": "Cu2CdSiTe4", "space_group": "I-42m", "lattice_lengths_A": [6.119, 6.119, 11.788], "face": "(001)", "cells_in_the_ending": 1, "outer_planes_before_relaxing": "Cu, Te₂ at 1.4 Å, CdSi at 2.9 Å (the cut goes through a plane of Cu₂, and leaves it partly filled, with Cu)", "on_the_relaxed_bare_face": "each element's outermost atom lies at a depth of 0.0 Å for Te, 0.0 Å for Cu, 1.6 Å for Cd and 1.6 Å for Si", "note": "The lattice lengths are the unstrained crystal's, and the bare levels the strained film's.", "hse06_gap_eV": 1.14, "r2scan_rvv10_gap_without_spin_orbit_coupling_eV": 0.75, "spin_orbit_coupling_included": true, "bare_ionisation_energy_eV": 4.88, "bare_electron_affinity_eV": 3.74}, "fit": "3 cells of Cu₂CdSiTe₄(001) on 10 of HfS₂(0001), with [010] along [1-100], in 114.1 Å² and 216 atoms; the film is strained by +2.7% and −1.1% in the plane and −1.0% along its normal", "values": {"valence_offset_eV": 1.46, "conduction_offset_eV": 0.75, "work_of_separation_J_per_m2": 0.31, "shortest_distance_across_A": 2.31, "interface_dipole_eV": -0.47, "alignment": "staggered (type II), with the lower conduction edge in HfS₂ and the higher valence edge in Cu₂CdSiTe₄"}, "standard_errors": {"valence_offset_eV": 0.2, "conduction_offset_eV": 0.2, "interface_dipole_eV": 0.2}, "definitions": {"valence_offset_eV": "The film's valence edge less the substrate's.", "conduction_offset_eV": "The film's conduction edge less the substrate's.", "work_of_separation_J_per_m2": "The energy to part the interface into two relaxed slabs, with the film still strained.", "shortest_distance_across_A": "The shortest distance between an atom of the substrate and one of the film.", "interface_dipole_eV": "How far joining raises the film's levels against the substrate's, from where a common vacuum level puts them.", "standard_errors": "Rough allowances for tied endings, a field in a slab, charge in r²SCAN's bands or a semimetal's gap on the k-mesh. They aren't statistical, and leave out the method's own error."}, "search": ["the learned potential PET-MAD, with D3's dispersion, relaxed 32 placings, and has a work of separation of 0.40 J/m² for this one", "HfS₂ ends, before relaxing and in one cell of its face, in S, Hf at 1.4 Å, S at 2.9 Å", "Cu₂CdSiTe₄ ends, before relaxing and in one cell of its face, in Cu, Te₂ at 1.4 Å, CdSi at 2.9 Å (the cut goes through a plane of Cu₂, and leaves it partly filled, with Cu)"], "other_endings": [], "bonding": "shortest distance across 2.31 Å (Cu–S, the film's atom first); contacts within 1.17 times their covalent radii and 0.7 Å of both atoms' shortest: Cu–S 2.6 per nm² at 2.31–2.35 Å", "structure": {"cell_A": [[0.0, 6.287, 0.0], [-18.149, 0.0, 0.0], [0.0, 0.0, 57.6]], "symbols": "S Hf S S Hf S S Hf S S Hf S S Hf S S Hf S S Hf S S Hf S S Hf S S Hf S S Hf S S Hf S S Hf S S Hf S S Hf S S Hf S S Hf S S Hf S S Hf S S Hf S S Hf S S Hf S S Hf S S Hf S S Hf S S Hf S S Hf S S Hf S S Hf S S Hf S S Hf S S Hf S S Hf S S Hf S S Hf S S Hf S S Hf S S Hf S S Hf S S Hf S Cu Te Te Cd Si Te Te Cu Cu Te Te Cd Si Te Te Cu Cu Te Te Cd Si Te Te Cu Cu Te Te Cd Si Te Te Cu Cu Te Te Cd Si Te Te Cu Cu Te Te Cd Si Te Te Cu Cu Te Te Cd Si Te Te Cu Cu Te Te Cd Si Te Te Cu Cu Te Te Cd Si Te Te Cu Cu Te Te Cd Si Te Te Cu Cu Te Te Cd Si Te Te Cu Cu Te Te Cd Si Te Te Cu", "substrate_atoms": 120, "positions_from_the_learned_potential_A": [[-12.71, 1.04, 6.65], [-14.52, 6.27, 8.09], [-14.52, 2.09, 9.52], [-12.7, 1.05, 12.53], [-14.52, -0.0, 13.97], [-14.52, 2.1, 15.41], [-12.7, 1.05, 18.42], [-14.52, -0.0, 19.85], [-14.52, 2.1, 21.29], [-12.71, 1.06, 24.25], [-14.52, 6.26, 25.65], [-14.53, 2.09, 27.15], [-14.52, 4.18, 6.65], [-16.34, 3.13, 8.09], [-16.34, 5.23, 9.52], [-14.52, 4.19, 12.53], [-16.33, 3.14, 13.97], [-16.33, 5.24, 15.41], [-14.52, 4.19, 18.42], [-16.33, 3.14, 19.85], [-16.33, 5.24, 21.29], [-14.52, 4.17, 24.24], [-16.35, 3.15, 25.66], [-16.34, 5.24, 27.08], [-9.08, 1.04, 6.65], [-10.89, 6.27, 8.09], [-10.89, 2.09, 9.52], [-9.07, 1.05, 12.53], [-10.89, -0.0, 13.97], [-10.89, 2.1, 15.41], [-9.07, 1.05, 18.42], [-10.89, -0.0, 19.85], [-10.89, 2.1, 21.29], [-9.05, 1.07, 24.28], [-10.9, 0.02, 25.67], [-10.9, 2.1, 27.15], [-10.89, 4.18, 6.65], [-12.71, 3.13, 8.09], [-12.71, 5.23, 9.52], [-10.89, 4.19, 12.53], [-12.7, 3.14, 13.97], [-12.7, 5.24, 15.41], [-10.89, 4.19, 18.42], [-12.7, 3.14, 19.85], [-12.7, 5.24, 21.29], [-10.89, 4.2, 24.25], [-12.7, 3.15, 25.69], [-12.71, 5.24, 27.1], [-5.45, 1.04, 6.65], [-7.27, 6.27, 8.09], [-7.26, 2.09, 9.52], [-5.44, 1.05, 12.53], [-7.26, -0.0, 13.97], [-7.26, 2.1, 15.41], [-5.44, 1.05, 18.42], [-7.26, -0.0, 19.85], [-7.26, 2.1, 21.29], [-5.44, 1.08, 24.35], [-7.27, 6.29, 25.72], [-7.31, 2.13, 27.22], [-7.26, 4.18, 6.65], [-9.08, 3.13, 8.09], [-9.08, 5.23, 9.52], [-7.26, 4.19, 12.53], [-9.07, 3.14, 13.97], [-9.07, 5.24, 15.41], [-7.26, 4.19, 18.42], [-9.07, 3.14, 19.85], [-9.07, 5.24, 21.29], [-7.23, 4.19, 24.32], [-9.1, 3.18, 25.68], [-9.09, 5.27, 27.12], [-1.82, 1.04, 6.65], [-3.64, 6.27, 8.09], [-3.63, 2.09, 9.52], [-1.81, 1.05, 12.53], [-3.63, 6.29, 13.97], [-3.63, 2.1, 15.41], [-1.81, 1.05, 18.42], [-3.63, 6.29, 19.85], [-3.63, 2.1, 21.29], [-1.85, 1.04, 24.27], [-3.62, 6.25, 25.73], [-3.59, 2.06, 27.24], [-3.63, 4.18, 6.65], [-5.45, 3.13, 8.09], [-5.45, 5.23, 9.52], [-3.63, 4.19, 12.53], [-5.44, 3.14, 13.97], [-5.44, 5.24, 15.41], [-3.63, 4.19, 18.42], [-5.44, 3.14, 19.85], [-5.44, 5.24, 21.29], [-3.66, 4.16, 24.31], [-5.44, 3.16, 25.79], [-5.45, 5.26, 27.18], [-16.34, 1.04, 6.65], [-0.01, 6.27, 8.09], [-0.0, 2.09, 9.52], [-16.33, 1.05, 12.53], [0.0, 0.0, 13.97], [-0.0, 2.1, 15.41], [-16.33, 1.05, 18.42], [0.0, 0.0, 19.85], [-0.0, 2.1, 21.29], [-16.33, 1.05, 24.24], [-18.15, 6.29, 25.66], [-18.13, 2.09, 27.14], [-0.0, 4.18, 6.65], [-1.82, 3.13, 8.09], [-1.82, 5.23, 9.52], [-0.0, 4.19, 12.53], [-1.81, 3.14, 13.97], [-1.81, 5.24, 15.41], [-0.0, 4.19, 18.42], [-1.81, 3.14, 19.85], [-1.81, 5.24, 21.29], [-0.02, 4.18, 24.24], [-1.79, 3.14, 25.7], [-1.79, 5.22, 27.12], [-17.48, 5.33, 50.88], [-0.82, 3.42, 50.95], [-3.87, 0.93, 50.95], [-2.36, 5.31, 49.42], [-17.48, 2.16, 49.32], [-0.72, 0.71, 47.77], [-3.99, 3.62, 47.76], [-2.35, 2.17, 46.41], [-17.48, 5.31, 46.46], [-3.74, 0.46, 45.09], [-0.96, 3.88, 45.1], [-17.48, 2.17, 43.52], [-2.35, 5.31, 43.51], [-3.75, 3.87, 41.94], [-0.96, 0.46, 41.94], [-17.48, 5.31, 40.58], [-2.35, 2.17, 40.62], [-0.72, 3.6, 39.26], [-3.99, 0.73, 39.26], [-2.36, 5.31, 37.69], [-17.48, 2.16, 37.68], [-0.72, 0.73, 36.1], [-3.98, 3.6, 36.1], [-2.35, 2.17, 34.74], [-17.48, 5.31, 34.79], [-3.75, 0.48, 33.44], [-0.96, 3.88, 33.43], [-5.37, 2.17, 31.77], [-2.35, 5.33, 31.86], [-3.87, 4.07, 30.29], [-0.97, 0.43, 30.24], [-2.68, 2.06, 29.38], [-11.43, 5.33, 50.88], [-12.92, 3.42, 50.95], [-15.97, 0.93, 50.95], [-14.46, 5.31, 49.42], [-11.43, 2.16, 49.32], [-12.82, 0.71, 47.77], [-16.08, 3.62, 47.76], [-14.45, 2.17, 46.41], [-11.43, 5.31, 46.46], [-15.84, 0.46, 45.09], [-13.06, 3.88, 45.1], [-11.43, 2.17, 43.52], [-14.45, 5.31, 43.51], [-15.85, 3.87, 41.94], [-13.06, 0.46, 41.94], [-11.43, 5.31, 40.58], [-14.45, 2.17, 40.62], [-12.82, 3.6, 39.26], [-16.09, 0.73, 39.26], [-14.45, 5.31, 37.69], [-11.43, 2.16, 37.68], [-12.82, 0.73, 36.1], [-16.08, 3.6, 36.1], [-14.45, 2.17, 34.74], [-11.43, 5.31, 34.79], [-15.86, 0.48, 33.43], [-13.05, 3.86, 33.44], [-17.49, 2.17, 31.77], [-14.45, 5.31, 31.88], [-15.92, 4.01, 30.3], [-12.96, 0.34, 30.31], [-14.47, 2.15, 29.44], [-5.38, 5.33, 50.88], [-6.87, 3.42, 50.95], [-9.92, 0.93, 50.95], [-8.41, 5.31, 49.42], [-5.38, 2.16, 49.32], [-6.77, 0.71, 47.77], [-10.04, 3.62, 47.76], [-8.4, 2.17, 46.41], [-5.38, 5.31, 46.46], [-9.79, 0.46, 45.09], [-7.01, 3.88, 45.1], [-5.38, 2.17, 43.52], [-8.4, 5.31, 43.51], [-9.8, 3.87, 41.94], [-7.01, 0.46, 41.94], [-5.38, 5.31, 40.58], [-8.4, 2.17, 40.62], [-6.77, 3.6, 39.26], [-10.04, 0.73, 39.26], [-8.4, 5.31, 37.69], [-5.38, 2.16, 37.68], [-6.77, 0.73, 36.1], [-10.03, 3.6, 36.1], [-8.4, 2.17, 34.74], [-5.38, 5.31, 34.79], [-9.79, 0.45, 33.44], [-7.0, 3.85, 33.45], [-11.41, 2.17, 31.8], [-8.4, 5.27, 31.88], [-9.79, 3.91, 30.26], [-6.88, 0.25, 30.32], [-8.13, 2.22, 29.4]], "relaxed_positions_A": [[-12.71, 1.04, 6.65], [-14.52, 6.27, 8.09], [-14.52, 2.09, 9.52], [-12.7, 1.05, 12.53], [-14.52, 0.0, 13.97], [-14.52, 2.1, 15.41], [-12.7, 1.05, 18.42], [-14.52, 0.0, 19.85], [-14.52, 2.1, 21.29], [-12.71, 1.06, 24.25], [-14.52, 6.27, 25.66], [-14.53, 2.09, 27.15], [-14.52, 4.18, 6.65], [-16.34, 3.13, 8.09], [-16.34, 5.23, 9.52], [-14.52, 4.19, 12.53], [-16.33, 3.14, 13.97], [-16.33, 5.24, 15.41], [-14.52, 4.19, 18.42], [-16.33, 3.14, 19.85], [-16.33, 5.24, 21.29], [-14.52, 4.18, 24.24], [-16.34, 3.15, 25.66], [-16.33, 5.25, 27.09], [-9.08, 1.04, 6.65], [-10.89, 6.27, 8.09], [-10.89, 2.09, 9.52], [-9.07, 1.05, 12.53], [-10.89, 0.0, 13.97], [-10.89, 2.1, 15.41], [-9.07, 1.05, 18.42], [-10.89, 0.0, 19.85], [-10.89, 2.1, 21.29], [-9.06, 1.07, 24.28], [-10.89, 0.01, 25.68], [-10.91, 2.1, 27.16], [-10.89, 4.18, 6.65], [-12.71, 3.13, 8.09], [-12.71, 5.23, 9.52], [-10.89, 4.19, 12.53], [-12.7, 3.14, 13.97], [-12.7, 5.24, 15.41], [-10.89, 4.19, 18.42], [-12.7, 3.14, 19.85], [-12.7, 5.24, 21.29], [-10.88, 4.19, 24.25], [-12.7, 3.15, 25.69], [-12.72, 5.24, 27.11], [-5.45, 1.04, 6.65], [-7.27, 6.27, 8.09], [-7.26, 2.09, 9.52], [-5.44, 1.05, 12.53], [-7.26, 0.0, 13.97], [-7.26, 2.1, 15.41], [-5.44, 1.05, 18.42], [-7.26, 0.0, 19.85], [-7.26, 2.1, 21.29], [-5.44, 1.08, 24.34], [-7.26, 6.29, 25.72], [-7.3, 2.12, 27.23], [-7.26, 4.18, 6.65], [-9.08, 3.13, 8.09], [-9.08, 5.23, 9.52], [-7.26, 4.19, 12.53], [-9.07, 3.14, 13.97], [-9.07, 5.24, 15.41], [-7.26, 4.19, 18.42], [-9.07, 3.14, 19.85], [-9.07, 5.24, 21.29], [-7.23, 4.19, 24.31], [-9.09, 3.17, 25.71], [-9.09, 5.27, 27.13], [-1.82, 1.04, 6.65], [-3.64, 6.27, 8.09], [-3.63, 2.09, 9.52], [-1.81, 1.05, 12.53], [-3.63, 6.29, 13.97], [-3.63, 2.1, 15.41], [-1.81, 1.05, 18.42], [-3.63, 6.29, 19.85], [-3.63, 2.1, 21.29], [-1.84, 1.04, 24.27], [-3.62, 6.26, 25.74], [-3.58, 2.07, 27.24], [-3.63, 4.18, 6.65], [-5.45, 3.13, 8.09], [-5.45, 5.23, 9.52], [-3.63, 4.19, 12.53], [-5.44, 3.14, 13.97], [-5.44, 5.24, 15.41], [-3.63, 4.19, 18.42], [-5.44, 3.14, 19.85], [-5.44, 5.24, 21.29], [-3.66, 4.16, 24.31], [-5.44, 3.15, 25.79], [-5.45, 5.26, 27.18], [-16.34, 1.04, 6.65], [-0.01, 6.27, 8.09], [-0.0, 2.09, 9.52], [-16.33, 1.05, 12.53], [0.0, 0.0, 13.97], [0.0, 2.1, 15.41], [-16.33, 1.05, 18.42], [0.0, 0.0, 19.85], [0.0, 2.1, 21.29], [-16.34, 1.06, 24.24], [-18.15, 6.28, 25.67], [-18.13, 2.09, 27.14], [-0.0, 4.18, 6.65], [-1.82, 3.13, 8.09], [-1.82, 5.23, 9.52], [0.0, 4.19, 12.53], [-1.81, 3.14, 13.97], [-1.81, 5.24, 15.41], [0.0, 4.19, 18.42], [-1.81, 3.14, 19.85], [-1.81, 5.24, 21.29], [-0.02, 4.18, 24.24], [-1.8, 3.14, 25.7], [-1.79, 5.22, 27.13], [-17.48, 5.33, 50.9], [-0.82, 3.42, 50.97], [-3.87, 0.93, 50.97], [-2.36, 5.31, 49.44], [-17.48, 2.16, 49.34], [-0.72, 0.71, 47.79], [-3.99, 3.62, 47.79], [-2.35, 2.16, 46.43], [-17.48, 5.31, 46.48], [-3.74, 0.45, 45.12], [-0.96, 3.88, 45.12], [-17.48, 2.17, 43.54], [-2.35, 5.31, 43.54], [-3.75, 3.87, 41.96], [-0.96, 0.46, 41.96], [-17.48, 5.31, 40.6], [-2.35, 2.16, 40.64], [-0.72, 3.6, 39.28], [-3.99, 0.73, 39.29], [-2.36, 5.31, 37.71], [-17.48, 2.16, 37.7], [-0.72, 0.73, 36.12], [-3.98, 3.6, 36.12], [-2.35, 2.16, 34.76], [-17.48, 5.31, 34.81], [-3.76, 0.48, 33.46], [-0.96, 3.87, 33.44], [-5.37, 2.16, 31.8], [-2.36, 5.33, 31.88], [-3.88, 4.07, 30.3], [-0.97, 0.42, 30.24], [-2.67, 2.07, 29.4], [-11.43, 5.33, 50.9], [-12.92, 3.42, 50.97], [-15.97, 0.93, 50.97], [-14.46, 5.31, 49.44], [-11.43, 2.16, 49.34], [-12.82, 0.71, 47.79], [-16.08, 3.62, 47.79], [-14.45, 2.16, 46.43], [-11.43, 5.31, 46.48], [-15.84, 0.45, 45.12], [-13.06, 3.88, 45.12], [-11.43, 2.17, 43.54], [-14.45, 5.31, 43.54], [-15.85, 3.87, 41.96], [-13.06, 0.46, 41.96], [-11.43, 5.31, 40.6], [-14.45, 2.16, 40.64], [-12.82, 3.6, 39.28], [-16.09, 0.73, 39.29], [-14.45, 5.31, 37.71], [-11.43, 2.16, 37.7], [-12.82, 0.73, 36.12], [-16.08, 3.6, 36.12], [-14.45, 2.16, 34.76], [-11.43, 5.31, 34.81], [-15.87, 0.48, 33.44], [-13.05, 3.86, 33.46], [-17.5, 2.16, 31.79], [-14.45, 5.31, 31.9], [-15.92, 4.0, 30.3], [-12.96, 0.34, 30.32], [-14.46, 2.15, 29.45], [-5.38, 5.33, 50.9], [-6.87, 3.42, 50.97], [-9.92, 0.93, 50.97], [-8.41, 5.31, 49.44], [-5.38, 2.16, 49.34], [-6.77, 0.71, 47.79], [-10.04, 3.62, 47.79], [-8.4, 2.16, 46.43], [-5.38, 5.31, 46.48], [-9.79, 0.45, 45.12], [-7.01, 3.88, 45.12], [-5.38, 2.17, 43.54], [-8.4, 5.31, 43.54], [-9.8, 3.87, 41.96], [-7.01, 0.46, 41.96], [-5.38, 5.31, 40.6], [-8.4, 2.16, 40.64], [-6.77, 3.6, 39.28], [-10.04, 0.73, 39.29], [-8.41, 5.31, 37.71], [-5.38, 2.16, 37.7], [-6.77, 0.73, 36.12], [-10.03, 3.6, 36.12], [-8.4, 2.16, 34.76], [-5.38, 5.31, 34.81], [-9.8, 0.45, 33.46], [-6.99, 3.84, 33.46], [-11.41, 2.17, 31.83], [-8.4, 5.28, 31.9], [-9.8, 3.92, 30.27], [-6.9, 0.26, 30.32], [-8.14, 2.24, 29.42]], "largest_force_eV_per_A": 0.023}, "notes_on_the_results": {"known_limit": "Our DFT code often warns that a k-mesh, which is shifted off Γ, lacks the crystal's symmetry. For 107 bulk crystals with that warning, the HSE06 gaps were within 0.1 eV of VASP's. Its effect on the slabs is untested. ", "warnings": ["Cu₂CdSiTe₄'s bare levels, and so the dipole, are those of its partly filled plane, and may be far from a real surface's. So may the line-up, where the crystals hardly bond.", "In r²SCAN's narrower gaps the two crystals' bands overlap, so charge that passes between them may make the offsets too small.", "Alone, the slab of Cu₂CdSiTe₄ has rearranged, moving an atom of Cu by 1.3 Å. Its bare levels are that slab's, and the work is measured against it."]}, "run_times": ["structure search with the learned potential PET-MAD and D3 (216 atoms): 271 s on 16 vCPUs (AMD EPYC).", "r²SCAN+rVV10 potentials and edges of a bulk crystal in our DFT code, 2 runs (3 to 8 atoms): 5 to 8 s each on 16 vCPUs (AMD EPYC).", "HSE06 band edges of a bulk crystal in our DFT code, 2 runs (3 to 8 atoms): 8 to 15 s each on 16 vCPUs (AMD EPYC).", "r²SCAN+rVV10 relaxation of a slab in our DFT code (216 atoms): 699 s on 60 vCPUs (Intel Xeon).", "r²SCAN+rVV10 single point of a slab in our DFT code (216 atoms): 355 s on 60 vCPUs (Intel Xeon).", "r²SCAN+rVV10 relaxation of a slab in our DFT code, 2 runs (96 to 120 atoms): 72 to 224 s each on 16 vCPUs (AMD EPYC).", "r²SCAN+rVV10 single point of a slab in our DFT code, 2 runs (96 to 120 atoms): 53 to 142 s each on 16 vCPUs (AMD EPYC)."]}